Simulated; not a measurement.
{"formula": "Ca3Ga4Ge6", "space_group": "C2/m", "property": "plasma frequency and Fermi velocity", "method": {"name": "r²SCAN", "program": "The DFT code and BoltzTraP2 26.3.1", "known_error": "In our tests on 28 metals, its plasma frequencies missed the measured ones by 13% in the median and were mostly too high, most of all in the magnets Fe and FeSn, at 1.7 and 2.6 times the measured."}, "notes": ["BoltzTraP2 interpolated the bands from 13649 irreducible k-points. The sums over the Fermi surface are at 300 K, without spin–orbit coupling. The plasma frequency is Drude's, unscreened. All electrons are taken to have one mean free path λ, which isn't calculated. Correlations that make electrons heavier are left out."], "values": {"plasma_frequency_eV": 1.64, "rms_fermi_velocity_1e5_m_per_s": 5.04, "resistivity_times_mean_free_path_1e-16_ohm_m2": 100, "lowest_plasma_frequency_eV": 0.61, "highest_plasma_frequency_eV": 2.55, "resistivity_times_mean_free_path_along_best_axis_1e-16_ohm_m2": 44.4, "resistivity_times_mean_free_path_along_worst_axis_1e-16_ohm_m2": 469}, "structure": {"cell": {"a": 23.963, "b": 4.246, "c": 10.88, "beta": 91.22}, "sites": [["Ca", "4i", 0.0238, 0, 0.3365], ["Ca", "4i", 0.1431, 0, 0.6051], ["Ca", "4i", 0.3223, 0, 0.9585], ["Ga", "4i", 0.078, 0, 0.0857], ["Ga", "4i", 0.2582, 0, 0.2442], ["Ga", "4i", 0.3615, 0, 0.6182], ["Ga", "4i", 0.4352, 0, 0.2258], ["Ge", "4i", 0.1061, 0, 0.8651], ["Ge", "4i", 0.1517, 0, 0.2605], ["Ge", "4i", 0.2094, 0, 0.8543], ["Ge", "4i", 0.2745, 0, 0.4724], ["Ge", "4i", 0.4479, 0, 0.4638], ["Ge", "4i", 0.4761, 0, 0.8975]], "relaxed_in": "r²SCAN", "starting_structure": "a guess, made by putting other elements into another crystal's structure, and relaxing or resizing it with learned potentials"}, "ground_state": {"method": "r²SCAN", "program": "dft", "energy_above_hull_meV_per_atom": 1, "magnetic_order": "none"}, "notes_on_the_results": {"notes": ["The plasma frequency is 2.55 eV along b, 1.10 normal to the bc plane and 0.61 along c, with a root mean square of 1.64. On their own k-mesh, these sums have 0.086 states per eV and atom at the Fermi level.", "The resistivity times λ is 44.4 × 10⁻¹⁶ Ω m² along b, 187 along a and 469 along c, with a harmonic mean of 100."]}, "run_times": {"this_property": ["r²SCAN single point with band energies, 28 runs (26 atoms, 80 k-points): from 25 s (bands at 46 k-points) to 9.7 min (bands at 1,294 k-points) on 16 vCPUs, summing to 82 min.", "BoltzTraP2, band interpolation and Boltzmann transport, 5 runs (26 atoms, 8 bands): from 2 s (295 irreducible k-points) to 23 s (2,228 irreducible k-points) on 4 vCPUs (AMD EPYC), summing to 36 s.", "BoltzTraP2, band interpolation and Boltzmann transport, 2 runs (26 atoms, 8 bands): 1.9 min (6,468 irreducible k-points) and 8.8 min (13,649 irreducible k-points) on 32 vCPUs.", "Together these used 28 vCPU-hours."]}}